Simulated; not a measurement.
{"reaction": "TaCl5 + H2O2 → Ta(OOH)Cl4 + HCl", "what": "Protolysis in the gas: the OOH of H2O2 takes the place of Cl on Ta, and that leaves with its H.", "about": "One reaction of two uncharged molecules in the gas. The first is a precursor for atomic layer or chemical vapour deposition, a fragment of one or the product of its earlier exchanges, and the other a co-reactant, etchant, by-product or radical that it may meet. Such reactions run where doses overlap, and are only analogues of those on a surface. The reaction was listed by rule, so the same pair may react faster in another way, and its molecules may never have been made. Each is taken as a monomer, though some, such as BH3 and many of Al's, dimerise. Formulas show which atoms are joined, and no multiple bonds.", "method": {"program": "PySCF 2.15.1, in Gaussian basis sets with density fitting. Elements beyond Kr have scalar-relativistic core potentials, and lighter ones no relativity.", "search": "The learned potential OrbMol-v2 searched each molecule's shapes, conformers and spins. It sought the path from random guesses with the bonds half made, and by drawing the free molecules together, and followed each saddle down on both sides. Isomers of one complex are taken to interconvert freely.", "structures": "The lowest few forms of each molecule and the lowest path's saddles were relaxed in ωB97X-D3(BJ), in def2-TZVP with def2-SVP on C and H. So were that path's intermediates, and the reactants' complex and the deepest one where the potential binds them by over 34 kJ/mol, in one whole spin. That functional also gave the harmonic vibrations (by finite differences), the dipoles, the Mayer bond orders and the Hirshfeld charges, whose free atoms are spherical, spin-restricted Hartree–Fock ones.", "energies": "Single points on those structures in def2-TZVPD, with no counterpoise correction. ωB97M-V is the main method, and each molecule has the spin that is lowest in it. Open shells are unrestricted, and so is a singlet saddle, pair's complex or molecule with a partly filled d shell, where ωB97X-D3(BJ) finds that lower. Those states were tested for stability only in that functional, from which the others start. The d⁰ molecules of Cr, Ru and Os were tested too, unless a doubt says otherwise, but are taken as open shells only where all four functionals prefer that by 8 kJ/mol or more, since exact exchange favours it. Other singlet molecules are restricted and untested. r²SCAN has no exact exchange, and usually puts barriers too low. Spin–orbit coupling is left out, but for the levels of free O, OH and halogen atoms, which are from separate first-order PBE0 runs in our DFT code.", "CCSD(T)": "On restricted Hartree–Fock orbitals with a frozen core, in def2-TZVPP, plus MP2's change on going to def2-QZVPP. It isn't extrapolated to a complete basis. Transition metals' outer s and p shells, and the d shells of Ga to Br and In to I, are correlated in these valence bases with no counterpoise correction, which overbinds their saddles and complexes (by up to 26 kJ/mol, or 39%, in a few tests in MP2).", "thermal_terms": "Ideal gases at 1 bar, of rigid rotors with unscaled harmonic vibrations, each in one conformer. The entropy of modes under about 100 cm⁻¹ is damped by Grimme's formula. All the methods share these terms.", "rates": "Transition-state theory from the free reactants over each saddle, with Eckart's tunnelling. That is in series with their meeting, as hard spheres 5 Å across, and with the products' parting, by detailed balance with such a meeting (or for a single product, with its falling apart at kT/h). They're forward rates, in the limit of high pressure, with any complex in a steady state. An error of 10 kJ/mol changes one eightfold at 300 °C. The shared entropies' error can be tenfold too, and isn't in the spread."}, "known_errors": ["Against measurements on small molecules, ωB97M-V missed three of our five marks. Its reaction enthalpies are off by 7 kJ/mol on average (8%) in 27 cases with no transition metal, which passed, and by 20 (24%) in 14 with one, which missed. Its 16 rates of abstraction are off threefold on average, which passed. Its 12 other rates are off twentyfold, and their changes between like cases by 106%, which missed. The worst are its only two of transition metals: Ti(NMe2)4 with NH3 is ten million times too slow, for no known reason, and Fe(CO)4 with H2, which changes spin, 20,000 times too fast. Its 20 activation energies are off by 7 kJ/mol (42%), which missed. In that order CCSD(T), which lacks that Ti case, is off by 6%, 16%, elevenfold, eightfold and 21%. Four more cases have no calculated rate. Nearly all the rates are of silanes and germanes, and none is of Mo, W, Ru, Rh or Ir, nor of an exchange between centres, a silylation, an addition to an oxo or a transfer of O.", "In 47 random cases with a rate, most of them small, a separate search from other random starts gave one over ten times higher in 1 (2%), by 300,000 times, and over ten times lower in 2.", "DFT refines only the potential's lowest saddle for a stage, unless that fails. "], "molecules": {"TaCl5": {"spin": "singlet", "reacting_bonds": ["Ta–Cl 2.27 Å, order 1.22"], "charges_e": ["Ta +0.61"], "dipole_D": 0.0, "symmetry_number": 6}, "H2O2": {"spin": "singlet", "reacting_bonds": ["H–O 0.97 Å, order 0.98"], "dipole_D": 1.85, "symmetry_number": 2}, "Ta(OOH)Cl4": {"spin": "singlet", "reacting_bonds": ["Ta–O 1.95 Å, order 0.98; summed over that group's 2 donor atoms, 1.36"], "charges_e": ["Ta +0.62"], "dipole_D": 1.57, "symmetry_number": 1}, "HCl": {"spin": "singlet", "reacting_bonds": ["H–Cl 1.28 Å, order 0.99"], "dipole_D": 1.26, "symmetry_number": 1}}, "reaction_enthalpy_at_298_K_kJ_mol": {"ωB97M-V": -22.5, "PW6B95-D3(BJ)": -15.8, "PBE0-D3(BJ)": -12.4, "r²SCAN-D4": -25.6, "CCSD(T)": -26.6, "range": "14.2 kJ/mol, 69% of their mean size", "signs": "agree"}, "of_which_zero_point_kJ_mol": -8.0, "reaction_entropy_at_298_K_J_mol_K": -11.4, "ωB97M-V_reaction_free_energy_at_1_bar_kJ_mol": {"100 °C": -18.3, "200 °C": -17.4, "300 °C": -16.7, "400 °C": -16.0}, "paths": [{"whole_spin": "singlet", "tries": 216, "path": "The lowest found. A lower one may exist.", "stages": [{"saddle_between": "the reactants' complex and the products' complex, by descents in DFT", "imaginary_mode_cm-1": "544i", "enthalpy_over_the_free_reactants_at_298_K_kJ_mol": {"ωB97M-V": 10.5, "PW6B95-D3(BJ)": 14.3, "PBE0-D3(BJ)": 9.0, "r²SCAN-D4": -4.4, "CCSD(T)": 10.6, "range": "18.7 kJ/mol, 192% of their mean size", "signs": "differ"}, "of_which_zero_point_kJ_mol": -8.5, "entropy_at_298_K_J_mol_K": -158.9, "parting": ["Ta–Cl 2.69 Å, order 0.48", "H–O 1.40 Å, order 0.23"], "forming": ["Ta–O 2.04 Å, order 0.76; summed over that group's 2 donor atoms, 0.84", "H–Cl 1.42 Å, order 0.68"], "charge_on_the_first_reactants_atoms_e": 0.03, "structure_Å": "Ta 0.00 0.00 0.00; Cl -1.41 -0.28 -1.86; Cl 0.22 -2.20 0.37; Cl 0.09 2.56 -0.82; Cl -1.76 0.62 1.30; Cl 1.55 0.66 1.55; O 1.56 -0.53 -2.50; H 0.66 -0.52 -2.88; O 1.44 0.37 -1.41; H 1.00 1.70 -1.50"}], "lowest_complexes_found": [{"what": "the reactants' complex", "enthalpy_over_the_free_reactants_at_298_K_kJ_mol": {"ωB97M-V": -69.1, "PW6B95-D3(BJ)": -63.7, "PBE0-D3(BJ)": -62.7, "r²SCAN-D4": -67.9, "range": "6.4 kJ/mol, 10% of their mean size", "signs": "agree"}, "entropy_at_298_K_J_mol_K": -151.9, "parting": ["Ta–Cl 2.36 Å, order 1.01", "H–O 0.98 Å, order 0.93"], "forming": ["Ta–O 2.33 Å, order 0.34; summed over that group's 2 donor atoms, 0.36", "H–Cl 2.28 Å, order 0.07"], "charge_on_the_first_reactants_atoms_e": -0.16}]}], "rates": {"°C": [100, 200, 300, 400], "log10_rate_constant_cm3_per_molecule_and_s": {"ωB97M-V": [-16.1, -15.6, -15.3, -15.0], "PW6B95-D3(BJ)": [-16.6, -16.1, -15.6, -15.3], "PBE0-D3(BJ)": [-15.9, -15.5, -15.1, -14.9], "r²SCAN-D4": [-14.1, -14.1, -14.0, -13.9], "CCSD(T)": [-16.1, -15.7, -15.3, -15.0], "range": [2.5, 2.0, 1.6, 1.4]}, "ωB97M-V_log10_chance_per_collision": [-6.7, -6.3, -6.0, -5.7], "ωB97M-V_limited_at_300_°C_by": "a saddle", "ωB97M-V_tunnelling_factor_at_the_highest_saddle": [1.2, 1.1, 1.1, 1.1]}, "run_times": ["search over shapes, conformers and spins, with the learned potential OrbMol-v2, 4 runs (2 to 8 atoms): 10 to 31 s each on 4 vCPUs (AMD EPYC).", "ωB97X-D3(BJ) relaxations and vibrations, and single points in four functionals, in PySCF, 2 runs (6 to 8 atoms): 617 to 623 s each on 8 vCPUs (AMD EPYC).", "ωB97X-D3(BJ) relaxations and vibrations, and single points in four functionals, in PySCF, 2 runs (2 to 4 atoms): 8 to 23 s each on 4 vCPUs (AMD EPYC).", "search for a reaction's path, with the learned potential OrbMol-v2, 2 runs (10 atoms): 245 to 460 s each on 16 vCPUs (AMD EPYC).", "ωB97X-D3(BJ) saddle search and vibrations, and single points in four functionals, in PySCF (10 atoms): 1,538 s on 16 vCPUs (Intel Xeon).", "ωB97X-D3(BJ) relaxation of a complex, its vibrations, and single points in four functionals, in PySCF (10 atoms): 556 s on 16 vCPUs (AMD EPYC).", "CCSD(T) in a triple-zeta basis, and MP2 in that and a quadruple-zeta one, in PySCF, 3 runs (6 to 10 atoms): 460 to 2,826 s each on 16 vCPUs (AMD EPYC, Intel Xeon).", "CCSD(T) in a triple-zeta basis, and MP2 in that and a quadruple-zeta one, in PySCF, 2 runs (2 to 4 atoms): 4 to 10 s each on 4 vCPUs (AMD EPYC)."]}